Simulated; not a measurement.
{"material": "R-3m CdCN₂(01-12) on Pa-3 ZnSe₂(110)", "family": "junctions of semiconductors and insulators", "design": {"substrate": "ZnSe2", "film": "CdCN2", "fit": 1}, "method": "One abrupt interface between two stoichiometric slabs in vacuum, at 0 K, with the film strained to the substrate. Indices are on the axes of each space group's standard setting. Each crystal was relaxed beforehand in r²SCAN+rVV10 in VASP. The learned potential PET-MAD ranked its faces and endings, and with D3 chose the arrangement, and but for magnetic metals and some other magnets set the film's thinning and inner displacements and each slab's far face, which DFT holds as they are. r²SCAN+rVV10 in our DFT code (PAW, 480 eV, dipole correction) relaxed up to 6 Å on each side of the interface, and the same atoms of each slab alone, for up to three pairs of endings. The values are those of the pair with the highest work of separation less the cost of its two cuts, which is the potential's less what the bare slabs gain in DFT. Band edges are those of the unstrained bulk crystals in HSE06, plus any spin–orbit shift from r²SCAN in VASP, lined up by the atoms' potentials in each slab's middle, and followed to the interface along any field there.", "check_against_measurements": {"summary": "The valence offsets were compared with published measurements on 103 pairs, whatever face was measured, and the conduction offsets on 40, many of them derived from measured gaps. They were 0.91 and 0.93 eV off (root mean square). Half of the valence offsets were within 0.38 eV, but 19 missed by over 1 eV, and the worst by 3.9 eV. Sorted afterwards, those with a face that is said to be made neutral by a partly filled plane, or with a warning of a field, did no better than predicting no change, and those with a gap of over 6 eV were about 1.2 eV off. The work and the dipole are unchecked. About a fifth of the library was added after this comparison: most of its magnets, ordered alloys and semimetals, every crystal of over 24 atoms, and those with Pr, Nd or a noble gas.", "properties": {"valence offset": {"bar": "missed, with a mean error in a change of 0.92 eV, against a bar of 0.35 and 1.76 for predicting no change", "least_change_taken_as_resolved": "0.95 eV"}, "conduction offset": {"bar": "missed, with a mean error in a change of 0.70 eV, against a bar of 0.35 and 1.42 for predicting no change", "least_change_taken_as_resolved": "0.95 eV"}}}, "known_limit": "Our DFT code often warns that a k-mesh, which is shifted off Γ, lacks the crystal's symmetry. For 107 bulk crystals with that warning, the HSE06 gaps were within 0.1 eV of VASP's. Its effect on the slabs is untested.", "warnings": ["Nothing tests how far the two crystals would react in time, or whether this interface could be grown. Other faces, endings or oxygen contents can give very different values."], "caution": "Some of these results are doubtful; see the notes after them.", "substrate": {"formula": "ZnSe2", "space_group": "Pa-3", "lattice_lengths_A": [6.28, 6.28, 6.28], "face": "(110)", "cells_in_the_ending": 1, "outer_planes_before_relaxing": "Se, Zn₂Se₂ at 1.0 Å, Se₂ at 2.1 Å (the cut goes through a plane of Se₂, and leaves it partly filled, with Se)", "on_the_relaxed_bare_face": "each element's outermost atom lies at a depth of 0.0 Å for Se and 1.4 Å for Zn", "hse06_gap_eV": 1.65, "r2scan_rvv10_gap_without_spin_orbit_coupling_eV": 1.12, "spin_orbit_coupling_included": true, "bare_ionisation_energy_eV": 5.48, "bare_electron_affinity_eV": 3.83}, "film": {"formula": "CdCN2", "space_group": "R-3m", "lattice_lengths_A": [3.533, 3.533, 14.586], "face": "(01-12)", "cells_in_the_ending": 1, "outer_planes_before_relaxing": "N, CdC at 0.5 Å, N at 1.0 Å, N at 2.8 Å", "on_the_relaxed_bare_face": "each element's outermost atom lies at a depth of 0.0 Å for N, 0.4 Å for C and 0.5 Å for Cd", "note": "The lattice lengths are the unstrained crystal's, and the bare levels the strained film's.", "hse06_gap_eV": 3.6, "r2scan_rvv10_gap_without_spin_orbit_coupling_eV": 2.73, "spin_orbit_coupling_included": true, "bare_ionisation_energy_eV": 5.71, "bare_electron_affinity_eV": 2.11}, "fit": "3 cells of CdCN₂(01-12) on 1 of ZnSe₂(110), with [20-2-1] along [001], in 55.8 Å² and 144 atoms; the film is strained by +2.6% and −2.8% in the plane and +0.6% along its normal", "values": {"valence_offset_eV": -0.48, "conduction_offset_eV": 1.46, "work_of_separation_J_per_m2": 0.56, "shortest_distance_across_A": 2.04, "interface_dipole_eV": -0.25, "alignment": "straddling (type I), with the lower conduction edge in ZnSe₂ and the higher valence edge in ZnSe₂"}, "standard_errors": {}, "definitions": {"valence_offset_eV": "The film's valence edge less the substrate's.", "conduction_offset_eV": "The film's conduction edge less the substrate's.", "work_of_separation_J_per_m2": "The energy to part the interface into two relaxed slabs, with the film still strained.", "shortest_distance_across_A": "The shortest distance between an atom of the substrate and one of the film.", "interface_dipole_eV": "How far joining raises the film's levels against the substrate's, from where a common vacuum level puts them."}, "search": ["the learned potential PET-MAD, with D3's dispersion, relaxed 32 placings, and has a work of separation of 0.50 J/m² for this one", "ZnSe₂ ends, before relaxing and in one cell of its face, in Se, Zn₂Se₂ at 1.0 Å, Se₂ at 2.1 Å (the cut goes through a plane of Se₂, and leaves it partly filled, with Se)", "CdCN₂ ends, before relaxing and in one cell of its face, in N, CdC at 0.5 Å, N at 1.0 Å, N at 2.8 Å"], "other_endings": [], "bonding": "shortest distance across 2.04 Å (N–Zn, the film's atom first); contacts within 1.17 times their covalent radii and 0.7 Å of both atoms' shortest: N–Zn 1.8 per nm² at 2.04 Å, Cd–Se 3.6 per nm² at 2.66–3.03 Å", "structure": {"cell_A": [[6.28, 0.0, 0.0], [0.0, 8.881, 0.0], [0.0, 0.0, 56.0]], "symbols": "Se Zn Zn Se Se Se Se Zn Zn Se Se Se Se Zn Zn Se Se Se Se Zn Zn Se Se Se Se Zn Zn Se Se Se Se Zn Zn Se Se Se Se Zn Zn Se Se Se Se Zn Zn Se Se Se Se Zn Zn Se Se Se Se Zn Zn Se Se Se N Cd C N N Cd C N N Cd C N N Cd C N N Cd C N N Cd C N N Cd C N N Cd C N N Cd C N N Cd C N N Cd C N N Cd C N N Cd C N N Cd C N N Cd C N N Cd C N N Cd C N N Cd C N N Cd C N N Cd C N N Cd C N", "substrate_atoms": 60, "positions_from_the_learned_potential_A": [[5.27, 6.66, 7.3], [3.24, 2.3, 8.79], [3.23, 6.68, 8.64], [5.52, 1.34, 8.21], [0.81, 3.15, 8.28], [0.6, 6.74, 9.07], [3.87, 4.52, 9.68], [6.22, 0.06, 10.36], [0.17, 4.4, 10.45], [2.38, 0.93, 10.63], [3.82, 7.94, 10.68], [2.46, 4.44, 11.6], [5.61, 2.23, 11.81], [3.14, 6.66, 12.79], [3.14, 2.22, 12.79], [5.6, 5.69, 12.79], [0.68, 7.63, 12.79], [0.68, 2.22, 13.76], [3.82, 0.0, 14.04], [0.0, 4.44, 15.01], [0.0, 0.0, 15.01], [2.46, 5.41, 15.01], [3.82, 3.47, 15.01], [2.46, 0.0, 15.98], [5.6, 6.66, 16.26], [3.14, 2.22, 17.23], [3.14, 6.66, 17.23], [5.6, 1.25, 17.23], [0.68, 3.19, 17.23], [0.68, 6.66, 18.2], [3.82, 4.44, 18.48], [0.0, 0.0, 19.45], [0.0, 4.44, 19.45], [2.46, 0.97, 19.45], [3.82, 7.91, 19.45], [2.46, 4.44, 20.42], [5.6, 2.22, 20.7], [3.14, 6.66, 21.67], [3.14, 2.22, 21.67], [5.6, 5.69, 21.67], [0.68, 7.63, 21.67], [0.68, 2.22, 22.64], [3.82, 0.0, 22.93], [0.01, 4.44, 23.87], [0.02, 0.01, 23.85], [2.47, 5.42, 23.89], [3.8, 3.48, 23.87], [2.48, 8.87, 24.87], [5.63, 6.67, 25.09], [3.03, 2.21, 26.15], [3.31, 6.71, 26.17], [5.53, 1.31, 25.99], [0.63, 3.22, 26.11], [0.71, 6.54, 27.04], [3.83, 4.39, 27.32], [0.06, 8.78, 27.82], [6.14, 4.53, 28.4], [2.32, 0.9, 28.36], [3.94, 7.99, 28.39], [2.31, 4.57, 29.07], [0.12, 4.3, 48.7], [0.15, 2.06, 48.23], [5.46, 4.96, 48.32], [2.4, 2.68, 47.91], [2.07, 5.14, 45.91], [2.2, 2.82, 45.51], [5.33, 2.83, 45.43], [4.41, 3.47, 44.96], [1.88, 3.09, 43.19], [4.09, 3.68, 42.65], [0.95, 3.67, 42.65], [0.02, 4.24, 42.1], [5.96, 6.87, 40.35], [6.08, 4.49, 39.81], [0.85, 1.52, 39.81], [6.19, 2.1, 39.26], [5.86, 4.72, 37.51], [5.97, 2.35, 36.97], [4.93, 5.3, 36.97], [1.9, 2.91, 36.42], [1.48, 5.49, 34.66], [1.58, 3.18, 34.12], [4.71, 3.19, 34.14], [3.81, 3.85, 33.62], [1.02, 3.36, 31.83], [3.62, 4.02, 31.31], [0.27, 4.0, 31.14], [5.76, 4.66, 30.41], [2.21, 7.26, 48.7], [2.25, 5.02, 48.23], [1.27, 7.92, 48.32], [4.5, 5.64, 47.91], [4.17, 8.1, 45.91], [4.29, 5.78, 45.51], [1.15, 5.79, 45.43], [0.22, 6.43, 44.96], [3.98, 6.05, 43.19], [6.18, 6.64, 42.65], [3.05, 6.63, 42.65], [2.11, 7.2, 42.1], [1.78, 0.95, 40.35], [1.89, 7.45, 39.81], [2.94, 4.48, 39.81], [2.01, 5.06, 39.26], [1.67, 7.68, 37.51], [1.78, 5.31, 36.97], [0.74, 8.26, 36.97], [3.99, 5.87, 36.42], [3.58, 8.48, 34.65], [3.7, 6.15, 34.14], [0.56, 6.13, 34.16], [5.93, 6.76, 33.65], [3.53, 6.34, 31.81], [5.67, 6.97, 31.32], [2.53, 6.94, 31.38], [1.55, 7.53, 30.96], [4.31, 1.34, 48.7], [4.34, 7.98, 48.23], [3.36, 2.0, 48.32], [0.31, 8.6, 47.91], [6.26, 2.18, 45.91], [0.1, 8.74, 45.51], [3.24, 8.75, 45.43], [2.31, 0.51, 44.96], [6.07, 0.13, 43.19], [2.0, 0.72, 42.65], [5.14, 0.71, 42.65], [4.21, 1.28, 42.1], [3.87, 3.91, 40.35], [3.98, 1.53, 39.81], [5.03, 7.44, 39.81], [4.1, 8.02, 39.26], [3.76, 1.76, 37.51], [3.88, 8.27, 36.97], [2.83, 2.34, 36.97], [6.08, 8.83, 36.42], [5.61, 2.54, 34.65], [5.8, 0.21, 34.11], [2.65, 0.24, 34.18], [1.72, 0.88, 33.7], [5.64, 0.39, 31.69], [1.56, 0.97, 31.32], [4.64, 1.09, 31.45], [3.66, 1.77, 31.25]], "relaxed_positions_A": [[5.27, 6.66, 7.3], [3.24, 2.3, 8.79], [3.23, 6.68, 8.64], [5.52, 1.34, 8.21], [0.81, 3.15, 8.28], [0.6, 6.74, 9.07], [3.87, 4.52, 9.68], [6.22, 0.06, 10.36], [0.17, 4.4, 10.45], [2.38, 0.93, 10.63], [3.82, 7.94, 10.68], [2.46, 4.44, 11.6], [5.61, 2.23, 11.81], [3.14, 6.66, 12.79], [3.14, 2.22, 12.79], [5.6, 5.69, 12.79], [0.68, 7.63, 12.79], [0.68, 2.22, 13.76], [3.82, 0.0, 14.04], [0.0, 4.44, 15.01], [0.0, 0.0, 15.01], [2.46, 5.41, 15.01], [3.82, 3.47, 15.01], [2.46, 0.0, 15.98], [5.6, 6.66, 16.26], [3.14, 2.22, 17.23], [3.14, 6.66, 17.23], [5.6, 1.25, 17.23], [0.68, 3.19, 17.23], [0.68, 6.66, 18.2], [3.82, 4.44, 18.48], [0.0, 0.0, 19.45], [0.0, 4.44, 19.45], [2.46, 0.97, 19.45], [3.82, 7.91, 19.45], [2.46, 4.44, 20.42], [5.6, 2.22, 20.7], [3.14, 6.66, 21.67], [3.14, 2.22, 21.67], [5.6, 5.69, 21.67], [0.68, 7.63, 21.67], [0.68, 2.22, 22.64], [3.82, 0.0, 22.93], [0.01, 4.44, 23.86], [0.02, 0.01, 23.84], [2.47, 5.43, 23.9], [3.8, 3.48, 23.88], [2.47, 8.87, 24.87], [5.64, 6.68, 25.1], [3.01, 2.22, 26.12], [3.33, 6.73, 26.19], [5.53, 1.32, 26.0], [0.62, 3.23, 26.11], [0.71, 6.55, 27.07], [3.84, 4.39, 27.34], [0.07, 8.79, 27.81], [6.12, 4.54, 28.41], [2.31, 0.93, 28.39], [3.92, 8.0, 28.42], [2.31, 4.57, 29.08], [0.15, 4.28, 48.71], [0.18, 2.04, 48.23], [5.48, 4.94, 48.32], [2.43, 2.66, 47.92], [2.1, 5.12, 45.91], [2.23, 2.8, 45.51], [5.36, 2.8, 45.44], [4.43, 3.45, 44.97], [1.91, 3.07, 43.2], [4.12, 3.65, 42.65], [0.98, 3.65, 42.65], [0.05, 4.22, 42.1], [5.99, 6.84, 40.36], [6.1, 4.47, 39.81], [0.87, 1.5, 39.81], [6.22, 2.08, 39.27], [5.89, 4.7, 37.52], [6.0, 2.33, 36.97], [4.95, 5.28, 36.97], [1.93, 2.89, 36.43], [1.48, 5.47, 34.67], [1.59, 3.17, 34.13], [4.72, 3.18, 34.14], [3.82, 3.84, 33.62], [1.02, 3.33, 31.85], [3.62, 4.03, 31.33], [0.27, 3.98, 31.16], [5.77, 4.64, 30.42], [2.24, 7.24, 48.71], [2.27, 5.0, 48.23], [1.3, 7.9, 48.32], [4.52, 5.62, 47.92], [4.19, 8.08, 45.91], [4.32, 5.76, 45.51], [1.18, 5.76, 45.44], [0.25, 6.41, 44.97], [4.01, 6.03, 43.2], [6.21, 6.62, 42.65], [3.07, 6.61, 42.65], [2.14, 7.18, 42.1], [1.81, 0.92, 40.36], [1.92, 7.43, 39.81], [2.97, 4.46, 39.81], [2.03, 5.04, 39.27], [1.7, 7.66, 37.52], [1.81, 5.29, 36.97], [0.77, 8.24, 36.97], [4.02, 5.85, 36.43], [3.59, 8.47, 34.66], [3.71, 6.15, 34.15], [0.57, 6.11, 34.15], [5.94, 6.75, 33.63], [3.52, 6.36, 31.83], [5.66, 6.96, 31.31], [2.52, 6.95, 31.39], [1.54, 7.53, 30.95], [4.33, 1.32, 48.71], [4.37, 7.96, 48.23], [3.39, 1.98, 48.32], [0.34, 8.58, 47.92], [6.29, 2.16, 45.91], [0.13, 8.72, 45.51], [3.27, 8.72, 45.44], [2.34, 0.49, 44.97], [6.1, 0.11, 43.2], [2.02, 0.69, 42.65], [5.17, 0.69, 42.65], [4.23, 1.26, 42.1], [3.9, 3.88, 40.36], [4.01, 1.51, 39.81], [5.06, 7.42, 39.81], [4.13, 8.0, 39.27], [3.79, 1.74, 37.52], [3.9, 8.25, 36.97], [2.86, 2.32, 36.97], [6.11, 8.81, 36.43], [5.61, 2.53, 34.67], [5.82, 0.2, 34.11], [2.66, 0.23, 34.17], [1.74, 0.87, 33.68], [5.63, 0.38, 31.71], [1.56, 0.97, 31.32], [4.65, 1.1, 31.46], [3.68, 1.78, 31.23]], "largest_force_eV_per_A": 0.03}, "notes_on_the_results": {"warnings": ["ZnSe₂'s bare levels, and so the dipole, are those of its partly filled plane, and may be far from a real surface's. So may the line-up, where the crystals hardly bond."]}, "run_times": ["structure search with the learned potential PET-MAD and D3 (144 atoms): 345 s on 16 vCPUs (AMD EPYC).", "r²SCAN+rVV10 potentials and edges of a bulk crystal in our DFT code, 2 runs (4 to 12 atoms): 4 s each on 16 vCPUs (AMD EPYC).", "HSE06 band edges of a bulk crystal in our DFT code, 2 runs (4 to 12 atoms): 6 to 35 s each on 16 vCPUs (AMD EPYC, Intel Xeon).", "r²SCAN+rVV10 relaxation of a slab in our DFT code, 3 runs (60 to 144 atoms): 76 to 328 s each on 16 vCPUs (Intel Xeon).", "r²SCAN+rVV10 single point of a slab in our DFT code, 3 runs (60 to 144 atoms): 50 to 246 s each on 16 vCPUs (AMD EPYC, Intel Xeon)."]}